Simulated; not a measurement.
{"property": "segregation of a dopant, solute or vacancy to a planar fault", "host": "TiSi2", "host_structure": "C54", "fault": "stacking fault on (0 0 1), with a shift of 1/4[1 1 0]", "guest": "S on a site of Si", "series": ["Guests on sites of Si at the stacking fault on (0 0 1), with a shift of 1/4[1 1 0] in C54 TiSi2"], "definition": "A segregation energy is that of the cell with the guest at a site, less that with it at the reference, 11.8 Å from the fault's middle. A negative one means that the fault binds the guest.", "method": "r²SCAN, with plane waves and PAW, in a fixed periodic cell of 108 sites, in which the faults lie 26 Å apart and the guest 8.2 Å from its images. The learned potential PET-MAD, which knows no charge, relaxed 15 starts, with the guest or its neighbours pushed off each site. r²SCAN relaxed every atom, from each ideal site, keeping each start's symmetry. The plane waves faded out smoothly about a cutoff of 360 eV, with Gaussian smearing of 0.2 eV, and energies are taken to zero width. It was relaxed on 3×3×1 k-points, and its energy is on 9×9×2. The DFT code's search for lower electronic states ran on each final structure, on the coarser mesh, and included magnetic ones. PBEsol and RPBE repeated the main sites as single points on r²SCAN's structures, at 330 and 330 eV. The structures were scaled by 0.996 for PBEsol and 1.011 for RPBE, which brings the pure host to that functional's own volume. There is no spin–orbit coupling, and no vibration or temperature. Neighbours are listed out to 3.07 Å, or to 1.22 times the nearest one's distance if that is more.", "known_errors": "These segregation energies haven't been checked against measurements. Wider or longer cells, or denser k-meshes, moved the energies of ten substitutional solutes in nonmagnetic elemental metals by 0.005 eV (5%) on average, and at most by 0.02. Larger cells weren't tried in compounds. A search with three times the starts and no symmetry changed one of 13 cases drawn at random, none of them an interstitial, by over 0.01 eV. That was Ni in TiN, by 0.06, which can leave its site in several directions. A metal's expansion is an estimate, corrected by the finer mesh's stress and a guessed stiffness, and can differ by 0.05 Å from its relaxed structure's.", "segregation_energy_on_the_site_nearest_the_fault's_middle_eV": {"r2SCAN": -0.164, "PBEsol": -0.149, "RPBE": -0.152}, "agreement": "The methods agree on the sign. They span 0.015, or 10% of their mean size.", "sites": [{"height_ang": 1.06, "segregation_energy_eV": {"r2SCAN": -0.164, "PBEsol": -0.149, "RPBE": -0.152}, "r2SCAN": {"without_the_guest": {"neighbours_ang": "1 Si at 2.511, 1 Si at 2.549, 1 Ti at 2.569, 1 Ti at 2.574, 1 Si at 2.658, 1 Ti at 2.710, 1 Ti at 2.740, 1 Si at 2.751, 1 Ti at 2.804, 1 Si at 2.846", "bader_charge_e": -0.62}, "neighbours_ang": "1 Ti at 2.487, 1 Ti at 2.497, 1 Si at 2.624, 1 Ti at 2.624, 1 Ti at 2.671, 1 Si at 2.688, 1 Ti at 2.719, 1 Si at 2.769, 1 Si at 2.875, 1 Si at 2.976", "move_off_the_site_ang": 0.03, "bader_charge_e": -1.15, "segregation_on_the_coarser_mesh_eV": -0.199}}, {"height_ang": 3.21, "segregation_energy_eV": {"r2SCAN": -0.13, "PBEsol": -0.122, "RPBE": -0.121}, "r2SCAN": {"without_the_guest": {"neighbours_ang": "1 Si at 2.511, 1 Si at 2.539, 1 Ti at 2.551, 1 Ti at 2.558, 1 Si at 2.679, 1 Ti at 2.720, 1 Si at 2.749, 1 Ti at 2.759, 1 Ti at 2.775, 1 Si at 2.826", "bader_charge_e": -0.63}, "neighbours_ang": "1 Ti at 2.475, 1 Ti at 2.482, 1 Si at 2.627, 1 Ti at 2.631, 1 Si at 2.673, 1 Ti at 2.686, 1 Ti at 2.704, 1 Si at 2.772, 1 Si at 2.876, 1 Si at 2.960", "move_off_the_site_ang": 0.03, "bader_charge_e": -1.15, "segregation_on_the_coarser_mesh_eV": -0.153}}, {"height_ang": 5.35, "segregation_energy_eV": {"r2SCAN": -0.067}, "r2SCAN": {"without_the_guest": {"neighbours_ang": "1 Si at 2.518, 1 Si at 2.539, 1 Ti at 2.554, 1 Ti at 2.562, 1 Si at 2.656, 1 Ti at 2.727, 1 Ti at 2.740, 1 Si at 2.786, 1 Ti at 2.786, 1 Si at 2.812", "bader_charge_e": -0.62}, "neighbours_ang": "1 Ti at 2.478, 1 Ti at 2.490, 1 Si at 2.632, 1 Ti at 2.638, 1 Ti at 2.657, 1 Si at 2.670, 1 Si at 2.719, 1 Ti at 2.728, 1 Si at 2.923, 1 Si at 2.948", "move_off_the_site_ang": 0.04, "bader_charge_e": -1.15, "segregation_on_the_coarser_mesh_eV": -0.076}}, {"height_ang": 9.62, "segregation_energy_eV": {"r2SCAN": -0.001}, "r2SCAN": {"without_the_guest": {"neighbours_ang": "2 Si at 2.521, 2 Ti at 2.546, 1 Si at 2.677, 2 Ti at 2.739, 1 Ti at 2.775, 2 Si at 2.787", "bader_charge_e": -0.62}, "neighbours_ang": "2 Ti at 2.473, 2 Si at 2.643, 2 Ti at 2.654, 1 Ti at 2.723, 1 Si at 2.735, 2 Si at 2.923", "move_off_the_site_ang": 0.04, "bader_charge_e": -1.15, "segregation_on_the_coarser_mesh_eV": -0.005}}, {"height_ang": 11.75, "role": "the reference", "stands_at_eV": 0.0, "r2SCAN": {"without_the_guest": {"neighbours_ang": "2 Si at 2.521, 2 Ti at 2.546, 1 Si at 2.675, 2 Ti at 2.738, 1 Ti at 2.777, 2 Si at 2.789", "bader_charge_e": -0.62}, "neighbours_ang": "2 Ti at 2.473, 1 Si at 2.639, 1 Si at 2.649, 2 Ti at 2.654, 1 Ti at 2.723, 1 Si at 2.736, 2 Si at 2.923", "move_off_the_site_ang": 0.04, "bader_charge_e": -1.15}}], "relaxation_volume_at_the_reference_from_the_cell's_pressure_r2SCAN_ang3": -0.9, "clean_fault_r2SCAN": {"energy_mJ_per_m2": 186, "expansion_along_the_normal_ang": 0.08, "volume_for_each_site_ang3": 14.01}, "perfect_crystal_r2SCAN": {"space_group": "Fddd (70)", "unstrained_cell_to_which_the_indices_refer": {"a_ang": 8.228, "b_ang": 4.778, "c_ang": 8.523, "alpha": 90.0, "beta": 90.0, "gamma": 90.0}, "bulk_modulus_at_fixed_shape_and_sites_GPa": 151}, "structures_r2SCAN": {"about": "The atoms are those nearest the guest, in Å from it, with z along the fault's normal.", "cell_ang": [[7.115, 4.132, 0.0], [-7.157, 4.132, 0.0], [-1.179, -2.066, 25.653]], "at_a_height_of_1.06_ang": ["S 0.000 0.000 0.000", "Ti 1.189 -0.743 2.054", "Ti -1.106 -0.737 -2.114", "Ti -2.290 1.281 0.018", "Si -1.181 0.684 2.242", "Ti 2.344 1.280 -0.001", "Si 1.325 0.584 -2.265", "Ti 0.051 -2.718 0.014", "Si 0.042 2.769 -0.014", "Si -2.413 -1.563 0.005", "Si 2.537 -1.557 -0.026", "Si 1.164 2.033 2.149", "Si -1.175 2.102 -2.180", "Si 1.249 -2.089 -2.189", "Si -1.232 -2.160 2.159", "Si -3.491 0.577 -2.160", "Ti 1.228 3.356 -2.191", "Ti -3.540 -0.743 2.134", "Si 3.620 0.630 2.125", "Si 1.264 -3.505 2.126", "Ti 3.627 -0.749 -2.202", "Si 1.261 0.640 4.264", "Ti 0.048 1.316 -4.313", "Ti -1.151 -0.753 4.296", "Si 0.088 -1.444 -4.306"], "at_the_reference": ["S 0.000 0.000 0.000", "Ti -0.059 -1.374 2.055", "Ti -1.222 0.631 -2.056", "Si -0.132 1.408 2.228", "Si 1.161 -0.809 -2.239", "Ti 2.264 -1.384 -0.011", "Ti -0.080 2.654 0.003", "Ti -2.354 -1.367 -0.005", "Si 2.366 1.375 -0.002", "Si -0.087 -2.920 -0.013", "Si -2.581 1.374 0.010", "Si 2.390 0.010 2.144", "Si 1.192 2.070 -2.151", "Si -2.439 0.003 2.148", "Si -1.206 -2.120 -2.157", "Ti 3.499 0.639 -2.132", "Si 2.292 -2.794 2.119", "Si -1.289 3.379 -2.127", "Si -2.465 -2.788 2.115", "Si -3.643 -0.757 -2.124", "Ti 1.117 0.657 4.260", "Ti 1.126 0.647 -4.270", "Si -1.281 -0.739 4.252", "Si -1.278 -0.741 -4.254"]}, "run_times": ["r²SCAN relaxation of the perfect crystal, in the DFT code (6 atoms): 77 s on 8 vCPUs (AMD EPYC).", "a search of a boundary's structures on the learned potential PET-MAD (36 atoms): 45 s on 16 vCPUs (AMD EPYC).", "r²SCAN relaxation of a fault, with single points of it and of the perfect crystal, in the DFT code (36 atoms): 435 s on 16 vCPUs (AMD EPYC).", "a search of a guest's sites and forms on the learned potential PET-MAD (108 atoms): 31 s on 16 vCPUs (AMD EPYC).", "r²SCAN runs of the wide cell without a guest, in the DFT code, 2 runs (108 atoms): 128 to 273 s each on 16 vCPUs (AMD EPYC).", "r²SCAN relaxation and single point of a guest at one site, in the DFT code, 5 runs (108 atoms): 444 to 2,150 s each on 16 vCPUs (AMD EPYC, Intel Xeon, Intel Xeon 6975P-C).", "PBEsol search for the perfect crystal's volume, in the DFT code (6 atoms): 32 s on 8 vCPUs (AMD EPYC).", "PBEsol single points on r²SCAN's structures, in the DFT code, 3 runs (108 atoms): 297 to 372 s each on 16 vCPUs (AMD EPYC, Intel Xeon 6975P-C).", "RPBE search for the perfect crystal's volume, in the DFT code (6 atoms): 28 s on 8 vCPUs (AMD EPYC).", "RPBE single points on r²SCAN's structures, in the DFT code, 3 runs (108 atoms): 373 to 547 s each on 16 vCPUs (AMD EPYC, Intel Xeon)."]}